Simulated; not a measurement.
{"material": "Fm-3m GeTe(100) on Fm-3m AgCl(100)", "family": "junctions of semiconductors and insulators", "design": {"substrate": "AgCl", "film": "GeTe Fm-3m", "fit": 1}, "method": "One abrupt interface between two stoichiometric slabs in vacuum, at 0 K, with the film strained to the substrate. Indices are on the axes of each space group's standard setting. Each crystal was relaxed beforehand in r²SCAN+rVV10 in VASP. The learned potential PET-MAD ranked its faces and endings, and with D3 chose the arrangement, and but for magnetic metals and some other magnets set the film's thinning and inner displacements and each slab's far face, which DFT holds as they are. r²SCAN+rVV10 in our DFT code (PAW, 480 eV, dipole correction) relaxed up to 6 Å on each side of the interface, and the same atoms of each slab alone, for up to three pairs of endings. The values are those of the pair with the highest work of separation less the cost of its two cuts, which is the potential's less what the bare slabs gain in DFT. Band edges are those of the unstrained bulk crystals in HSE06, plus any spin–orbit shift from r²SCAN in VASP, lined up by the atoms' potentials in each slab's middle, and followed to the interface along any field there.", "check_against_measurements": {"summary": "The valence offsets were compared with published measurements on 103 pairs, whatever face was measured, and the conduction offsets on 40, many of them derived from measured gaps. They were 0.91 and 0.93 eV off (root mean square). Half of the valence offsets were within 0.38 eV, but 19 missed by over 1 eV, and the worst by 3.9 eV. Sorted afterwards, those with a face that is said to be made neutral by a partly filled plane, or with a warning of a field, did no better than predicting no change, and those with a gap of over 6 eV were about 1.2 eV off. The work and the dipole are unchecked. About a fifth of the library was added after this comparison: most of its magnets, ordered alloys and semimetals, every crystal of over 24 atoms, and those with Pr, Nd or a noble gas.", "properties": {"valence offset": {"bar": "missed, with a mean error in a change of 0.92 eV, against a bar of 0.35 and 1.76 for predicting no change", "least_change_taken_as_resolved": "0.95 eV"}, "conduction offset": {"bar": "missed, with a mean error in a change of 0.70 eV, against a bar of 0.35 and 1.42 for predicting no change", "least_change_taken_as_resolved": "0.95 eV"}}}, "known_limit": "Our DFT code often warns that a k-mesh, which is shifted off Γ, lacks the crystal's symmetry. For 107 bulk crystals with that warning, the HSE06 gaps were within 0.1 eV of VASP's. Its effect on the slabs is untested.", "warnings": ["Spin–orbit coupling may close or invert GeTe's gap, which these edges don't allow for, so they may be out by a few tenths of an eV.", "Nothing tests how far the two crystals would react in time, or whether this interface could be grown. Other faces, endings or oxygen contents can give very different values."], "substrate": {"formula": "AgCl", "space_group": "Fm-3m", "lattice_lengths_A": [5.502, 5.502, 5.502], "face": "(100)", "cells_in_the_ending": 1, "outer_planes_before_relaxing": "AgCl, AgCl at 2.8 Å", "on_the_relaxed_bare_face": "each element's outermost atom lies at a depth of 0.0 Å for Cl and 0.4 Å for Ag", "hse06_gap_eV": 2.36, "r2scan_rvv10_gap_without_spin_orbit_coupling_eV": 1.42, "spin_orbit_coupling_included": true, "bare_ionisation_energy_eV": 6.34, "bare_electron_affinity_eV": 3.98}, "film": {"formula": "GeTe", "space_group": "Fm-3m", "lattice_lengths_A": [5.945, 5.945, 5.945], "face": "(100)", "cells_in_the_ending": 1, "outer_planes_before_relaxing": "GeTe, GeTe at 3.0 Å", "on_the_relaxed_bare_face": "each element's outermost atom lies at a depth of 0.0 Å for Te and 0.2 Å for Ge", "note": "The lattice lengths are the unstrained crystal's, and the bare levels the strained film's.", "hse06_gap_eV": 0.28, "r2scan_rvv10_gap_without_spin_orbit_coupling_eV": 0.12, "spin_orbit_coupling_included": true, "bare_ionisation_energy_eV": 4.41, "bare_electron_affinity_eV": 4.13}, "fit": "4 cells of GeTe(100) on 5 of AgCl(100), with [01-1] along [01-3], in 75.7 Å² and 144 atoms; the film is strained by +3.5% and +3.5% in the plane and −0.2% along its normal", "values": {"valence_offset_eV": 1.2, "conduction_offset_eV": -0.88, "work_of_separation_J_per_m2": 0.52, "shortest_distance_across_A": 2.77, "interface_dipole_eV": -0.73, "alignment": "straddling (type I), with the lower conduction edge in GeTe and the higher valence edge in GeTe"}, "standard_errors": {}, "definitions": {"valence_offset_eV": "The film's valence edge less the substrate's.", "conduction_offset_eV": "The film's conduction edge less the substrate's.", "work_of_separation_J_per_m2": "The energy to part the interface into two relaxed slabs, with the film still strained.", "shortest_distance_across_A": "The shortest distance between an atom of the substrate and one of the film.", "interface_dipole_eV": "How far joining raises the film's levels against the substrate's, from where a common vacuum level puts them."}, "search": ["the learned potential PET-MAD, with D3's dispersion, relaxed 32 placings, and has a work of separation of 0.49 J/m² for this one", "AgCl ends, before relaxing and in one cell of its face, in AgCl, AgCl at 2.8 Å", "GeTe ends, before relaxing and in one cell of its face, in GeTe, GeTe at 3.0 Å"], "other_endings": [], "bonding": "shortest distance across 2.77 Å (Ge–Ag, the film's atom first); contacts within 1.17 times their covalent radii and 0.7 Å of both atoms' shortest: Ge–Ag 1.3 per nm² at 2.77 Å, Te–Ag 5.3 per nm² at 3.04–3.12 Å", "structure": {"cell_A": [[3.891, 7.781, 0.0], [-7.781, 3.891, 0.0], [0.0, 0.0, 57.6]], "symbols": "Ag Cl Ag Cl Ag Cl Ag Cl Ag Cl Ag Cl Ag Cl Ag Cl Ag Cl Ag Cl Ag Cl Ag Cl Ag Cl Ag Cl Ag Cl Ag Cl Ag Cl Ag Cl Ag Cl Ag Cl Ag Cl Ag Cl Ag Cl Ag Cl Ag Cl Ag Cl Ag Cl Ag Cl Ag Cl Ag Cl Ag Cl Ag Cl Ag Cl Ag Cl Ag Cl Ag Cl Ag Cl Ag Cl Ag Cl Ag Cl Ge Te Ge Te Ge Te Ge Te Ge Te Ge Te Ge Te Ge Te Ge Te Ge Te Ge Te Ge Te Ge Te Ge Te Ge Te Ge Te Ge Te Ge Te Ge Te Ge Te Ge Te Ge Te Ge Te Ge Te Ge Te Ge Te Ge Te Ge Te Ge Te Ge Te Ge Te Ge Te", "substrate_atoms": 80, "positions_from_the_learned_potential_A": [[-1.94, 5.86, 7.36], [-3.88, 3.92, 7.15], [-3.87, 3.91, 9.93], [-1.92, 5.86, 10.06], [-1.95, 5.84, 12.78], [-3.89, 3.89, 12.78], [-3.89, 3.89, 15.53], [-1.95, 5.84, 15.53], [-1.95, 5.84, 18.28], [-3.89, 3.89, 18.28], [-3.89, 3.89, 21.03], [-1.95, 5.84, 21.03], [-1.95, 5.82, 23.75], [-3.91, 3.9, 23.8], [-3.92, 3.92, 26.91], [-1.9, 5.95, 26.41], [-1.94, 9.75, 7.36], [-3.88, 7.81, 7.15], [-3.87, 7.8, 9.93], [-1.92, 9.75, 10.06], [-1.95, 9.73, 12.78], [-3.89, 7.78, 12.78], [-3.89, 7.78, 15.53], [-1.95, 9.73, 15.53], [-1.95, 9.73, 18.28], [-3.89, 7.78, 18.28], [-3.89, 7.78, 21.03], [-1.95, 9.73, 21.03], [-2.02, 9.79, 23.75], [-3.91, 7.79, 23.79], [-3.93, 7.82, 26.66], [-2.12, 9.87, 26.41], [-5.83, 5.86, 7.36], [0.01, 0.03, 7.15], [-7.76, 3.91, 9.93], [-5.81, 5.86, 10.06], [-5.84, 5.84, 12.78], [0.0, 0.0, 12.78], [0.0, 0.0, 15.53], [-5.84, 5.84, 15.53], [-5.84, 5.84, 18.28], [0.0, 0.0, 18.28], [0.0, 0.0, 21.03], [-5.84, 5.84, 21.03], [-5.88, 5.8, 23.74], [3.75, 7.8, 23.81], [3.72, 7.76, 26.72], [-5.76, 5.75, 26.39], [1.95, 5.86, 7.36], [0.01, 3.92, 7.15], [0.02, 3.91, 9.93], [1.97, 5.86, 10.06], [1.95, 5.84, 12.78], [0.0, 3.89, 12.78], [0.0, 3.89, 15.53], [1.95, 5.84, 15.53], [1.95, 5.84, 18.28], [0.0, 3.89, 18.28], [0.0, 3.89, 21.03], [1.95, 5.84, 21.03], [1.84, 5.8, 23.74], [-0.05, 3.84, 23.79], [-0.02, 3.85, 26.94], [1.76, 5.71, 26.39], [-1.94, 1.97, 7.36], [0.01, 7.81, 7.15], [0.02, 7.8, 9.93], [-1.92, 1.97, 10.06], [-1.95, 1.95, 12.78], [0.0, 7.78, 12.78], [0.0, 7.78, 15.53], [-1.95, 1.95, 15.53], [-1.95, 1.95, 18.28], [0.0, 7.78, 18.28], [0.0, 7.78, 21.03], [-1.95, 1.95, 21.03], [-2.02, 1.97, 23.8], [-0.05, 7.84, 23.81], [-0.08, 7.88, 26.69], [-2.0, 2.02, 26.57], [0.84, 2.99, 50.3], [-2.23, 1.7, 50.45], [-2.1, 1.98, 47.66], [0.69, 2.68, 47.56], [0.77, 2.85, 44.41], [-2.15, 1.87, 44.41], [-2.15, 1.87, 41.45], [0.77, 2.85, 41.45], [0.77, 2.85, 38.48], [-2.15, 1.87, 38.48], [-2.15, 1.87, 35.51], [0.77, 2.85, 35.51], [0.63, 2.98, 32.39], [-2.02, 2.0, 32.44], [-2.17, 1.68, 29.66], [0.97, 2.82, 29.55], [2.78, 6.88, 50.3], [-0.29, 5.59, 50.45], [-0.15, 5.87, 47.66], [2.64, 6.57, 47.56], [2.72, 6.74, 44.41], [-0.2, 5.77, 44.41], [-0.2, 5.77, 41.45], [2.72, 6.74, 41.45], [2.72, 6.74, 38.48], [-0.2, 5.77, 38.48], [-0.2, 5.77, 35.51], [2.72, 6.74, 35.51], [2.68, 6.56, 32.38], [-0.01, 5.73, 32.36], [-0.38, 5.88, 29.57], [2.9, 6.95, 29.48], [-3.05, 4.94, 50.3], [-6.12, 3.64, 50.45], [-5.99, 3.92, 47.66], [-3.2, 4.63, 47.56], [-3.12, 4.79, 44.41], [-6.04, 3.82, 44.41], [-6.04, 3.82, 41.45], [-3.12, 4.79, 41.45], [-3.12, 4.79, 38.48], [-6.04, 3.82, 38.48], [-6.04, 3.82, 35.51], [-3.12, 4.79, 35.51], [-3.18, 4.6, 32.39], [-5.86, 3.78, 32.38], [-6.19, 3.99, 29.57], [-3.01, 4.94, 29.55], [-1.11, 8.83, 50.3], [-4.18, 7.53, 50.45], [-4.04, 7.82, 47.66], [-1.25, 8.52, 47.56], [-1.17, 8.68, 44.41], [-4.09, 7.71, 44.41], [-4.09, 7.71, 41.45], [-1.17, 8.68, 41.45], [-1.17, 8.68, 38.48], [-4.09, 7.71, 38.48], [-4.09, 7.71, 35.51], [-1.17, 8.68, 35.51], [-1.3, 8.8, 32.38], [-3.95, 7.85, 32.25], [-4.16, 7.47, 29.44], [-0.9, 8.6, 29.48]], "relaxed_positions_A": [[-1.94, 5.86, 7.36], [-3.88, 3.92, 7.15], [-3.87, 3.91, 9.93], [-1.92, 5.86, 10.06], [-1.95, 5.84, 12.78], [-3.89, 3.89, 12.78], [-3.89, 3.89, 15.53], [-1.95, 5.84, 15.53], [-1.95, 5.84, 18.28], [-3.89, 3.89, 18.28], [-3.89, 3.89, 21.03], [-1.95, 5.84, 21.03], [-1.96, 5.84, 23.75], [-3.89, 3.88, 23.82], [-3.89, 3.92, 26.74], [-1.89, 5.97, 26.43], [-1.94, 9.75, 7.36], [-3.88, 7.81, 7.15], [-3.87, 7.8, 9.93], [-1.92, 9.75, 10.06], [-1.95, 9.73, 12.78], [-3.89, 7.78, 12.78], [-3.89, 7.78, 15.53], [-1.95, 9.73, 15.53], [-1.95, 9.73, 18.28], [-3.89, 7.78, 18.28], [-3.89, 7.78, 21.03], [-1.95, 9.73, 21.03], [-2.0, 9.77, 23.74], [-3.91, 7.79, 23.8], [-3.93, 7.82, 26.68], [-2.12, 9.87, 26.41], [-5.83, 5.86, 7.36], [0.01, 0.03, 7.15], [-7.76, 3.91, 9.93], [-5.81, 5.86, 10.06], [-5.84, 5.84, 12.78], [0.0, 0.0, 12.78], [0.0, 0.0, 15.53], [-5.84, 5.84, 15.53], [-5.84, 5.84, 18.28], [0.0, 0.0, 18.28], [0.0, 0.0, 21.03], [-5.84, 5.84, 21.03], [-5.86, 5.83, 23.73], [3.79, 7.81, 23.79], [3.76, 7.78, 26.6], [-5.75, 5.76, 26.4], [1.95, 5.86, 7.36], [0.01, 3.92, 7.15], [0.02, 3.91, 9.93], [1.97, 5.86, 10.06], [1.95, 5.84, 12.78], [0.0, 3.89, 12.78], [0.0, 3.89, 15.53], [1.95, 5.84, 15.53], [1.95, 5.84, 18.28], [0.0, 3.89, 18.28], [0.0, 3.89, 21.03], [1.95, 5.84, 21.03], [1.87, 5.81, 23.73], [-0.07, 3.85, 23.82], [-0.03, 3.84, 26.75], [1.79, 5.72, 26.39], [-1.94, 1.97, 7.36], [0.01, 7.81, 7.15], [0.02, 7.8, 9.93], [-1.92, 1.97, 10.06], [-1.95, 1.95, 12.78], [0.0, 7.78, 12.78], [0.0, 7.78, 15.53], [-1.95, 1.95, 15.53], [-1.95, 1.95, 18.28], [0.0, 7.78, 18.28], [0.0, 7.78, 21.03], [-1.95, 1.95, 21.03], [-2.0, 1.97, 23.79], [-0.03, 7.83, 23.8], [-0.07, 7.87, 26.6], [-2.0, 1.96, 26.61], [0.96, 3.04, 50.2], [-2.11, 1.75, 50.34], [-1.98, 2.03, 47.55], [0.81, 2.73, 47.45], [0.89, 2.9, 44.31], [-2.02, 1.93, 44.31], [-2.02, 1.93, 41.34], [0.89, 2.9, 41.34], [0.89, 2.9, 38.37], [-2.02, 1.93, 38.37], [-2.02, 1.93, 35.41], [0.89, 2.9, 35.41], [0.62, 3.03, 32.32], [-2.02, 1.99, 32.43], [-2.16, 1.63, 29.65], [0.89, 2.85, 29.5], [2.9, 6.94, 50.2], [-0.16, 5.64, 50.34], [-0.03, 5.92, 47.55], [2.76, 6.62, 47.45], [2.84, 6.79, 44.31], [-0.08, 5.82, 44.31], [-0.08, 5.82, 41.34], [2.84, 6.79, 41.34], [2.84, 6.79, 38.37], [-0.08, 5.82, 38.37], [-0.08, 5.82, 35.41], [2.84, 6.79, 35.41], [2.72, 6.53, 32.28], [-0.04, 5.77, 32.34], [-0.41, 5.92, 29.56], [2.89, 6.92, 29.46], [-2.93, 4.99, 50.2], [-6.0, 3.69, 50.34], [-5.87, 3.98, 47.55], [-3.08, 4.68, 47.45], [-3.0, 4.84, 44.31], [-5.91, 3.87, 44.31], [-5.91, 3.87, 41.34], [-3.0, 4.84, 41.34], [-3.0, 4.84, 38.37], [-5.91, 3.87, 38.37], [-5.91, 3.87, 35.41], [-3.0, 4.84, 35.41], [-3.15, 4.58, 32.32], [-5.88, 3.81, 32.36], [-6.23, 4.04, 29.58], [-3.03, 4.86, 29.5], [-0.99, 8.88, 50.2], [-4.06, 7.58, 50.34], [-3.92, 7.87, 47.55], [-1.13, 8.57, 47.45], [-1.05, 8.73, 44.31], [-3.97, 7.76, 44.31], [-3.97, 7.76, 41.34], [-1.05, 8.73, 41.34], [-1.05, 8.73, 38.37], [-3.97, 7.76, 38.37], [-3.97, 7.76, 35.41], [-1.05, 8.73, 35.41], [-1.3, 8.83, 32.28], [-3.96, 7.81, 32.19], [-4.18, 7.38, 29.4], [-0.92, 8.62, 29.46]], "largest_force_eV_per_A": 0.046}, "notes_on_the_results": {"warnings": ["In the slab of GeTe, the elements' potentials have shifted from the bulk's by amounts that differ by 0.31 eV, and their mean places its edges."]}, "run_times": ["structure search with the learned potential PET-MAD and D3 (144 atoms): 155 s on 16 vCPUs (Intel Xeon).", "r²SCAN+rVV10 potentials and edges of a bulk crystal in our DFT code, 2 runs (2 atoms): 3 to 7 s each on 16 vCPUs (AMD EPYC, Intel Xeon).", "HSE06 band edges of a bulk crystal in our DFT code, 2 runs (2 atoms): 5 to 9 s each on 16 vCPUs (AMD EPYC, Intel Xeon).", "r²SCAN+rVV10 relaxation of a slab in our DFT code, 3 runs (64 to 144 atoms): 51 to 401 s each on 16 vCPUs (AMD EPYC, Intel Xeon).", "r²SCAN+rVV10 single point of a slab in our DFT code (144 atoms): 212 s on 60 vCPUs (Intel Xeon).", "r²SCAN+rVV10 single point of a slab in our DFT code, 2 runs (64 to 80 atoms): 77 to 80 s each on 16 vCPUs (AMD EPYC)."]}